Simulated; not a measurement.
{"formula": "Y5Ru4Si14", "space_group": "P2_1/c", "property": "plasma frequency and Fermi velocity", "method": {"name": "r²SCAN", "program": "The DFT code and BoltzTraP2 26.3.1", "known_error": "In our tests on 28 metals, its plasma frequencies missed the measured ones by 13% in the median and were mostly too high, most of all in the magnets Fe and FeSn, at 1.7 and 2.6 times the measured."}, "notes": ["BoltzTraP2 interpolated the bands from 11565 irreducible k-points. The sums over the Fermi surface are at 300 K, without spin–orbit coupling. The plasma frequency is Drude's, unscreened. All electrons are taken to have one mean free path λ, which isn't calculated. Correlations that make electrons heavier are left out."], "structure": {"cell": {"a": 12.815, "b": 8.011, "c": 7.899, "beta": 98.51}, "sites": [["Y", "2a", 0, 0, 0], ["Y", "4e", 0.3617, 0.2448, 0.3426], ["Y", "4e", 0.3627, 0.7484, 0.3364], ["Ru", "4e", -0.0005, 0.1259, 0.6292], ["Ru", "4e", 0.2525, 0.5, 0.5603], ["Si", "4e", -0.0003, 0.1665, 0.3354], ["Si", "4e", 0.1763, 0.2219, 0.5492], ["Si", "4e", 0.1767, 0.7216, 0.0367], ["Si", "4e", 0.1767, 0.0065, 0.7628], ["Si", "4e", 0.1767, 0.5061, 0.8217], ["Si", "4e", 0.4395, 0.5006, 0.6057], ["Si", "4e", 0.4494, 0.0004, 0.6152]], "relaxed_in": "r²SCAN", "starting_structure": "a guess, made by putting other elements into another crystal's structure, and relaxing or resizing it with learned potentials"}, "values": {"plasma_frequency_eV": 1.69, "rms_fermi_velocity_1e5_m_per_s": 2.4, "resistivity_times_mean_free_path_1e-16_ohm_m2": 47.1, "lowest_plasma_frequency_eV": 1.36, "highest_plasma_frequency_eV": 2.17, "resistivity_times_mean_free_path_along_best_axis_1e-16_ohm_m2": 34.7, "resistivity_times_mean_free_path_along_worst_axis_1e-16_ohm_m2": 60.1}, "ground_state": {"method": "r²SCAN", "program": "dft", "energy_above_hull_meV_per_atom": 0, "magnetic_order": "none"}, "notes_on_the_results": {"notes": ["The plasma frequency is 2.17 eV along c, 1.41 along b and 1.36 normal to the bc plane, with a root mean square of 1.69. On their own k-mesh, these sums have 0.33 states per eV and atom at the Fermi level.", "The resistivity times λ is 34.7 × 10⁻¹⁶ Ω m² along c, 54.6 along b and 60.1 normal to the bc plane, with a harmonic mean of 47.1."]}, "run_times": {"this_property": ["r²SCAN single point with band energies, 40 runs (46 atoms, 60 k-points): from 43 s (bands at 32 k-points) to 6.3 min (bands at 579 k-points) on 16 vCPUs, summing to 2.3 h.", "BoltzTraP2, band interpolation and Boltzmann transport, 5 runs (46 atoms): from 3 s (10 bands, 32 irreducible k-points) to 13 s (11 bands, 1,493 irreducible k-points) on 4 vCPUs (Intel Xeon), summing to 26 s.", "BoltzTraP2, band interpolation and Boltzmann transport, 2 runs (46 atoms, 11 bands): 40 s (4,064 irreducible k-points) and 11 min (11,565 irreducible k-points) on 32 vCPUs.", "Together these used 43 vCPU-hours."]}}